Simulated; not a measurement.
{"reaction": "Mo(CH2CHCH2)Cp(CO)2 + AlCl3 → MoCpCl(CO)2 + Al(CH2CHCH2)Cl2", "what": "Exchange of ligands in the gas: CH2CHCH2 on Mo changes places with Cl on the Al of AlCl3.", "abbreviations": {"Cp": "cyclopentadienyl, C5H5", "CH2CHCH2": "allyl"}, "about": "One reaction of two uncharged molecules in the gas. The first is a precursor for atomic layer or chemical vapour deposition, a fragment of one or the product of its earlier exchanges, and the other a co-reactant, etchant, by-product or radical that it may meet. Such reactions run where doses overlap, and are only analogues of those on a surface. The reaction was listed by rule, so the same pair may react faster in another way, and its molecules may never have been made. Each is taken as a monomer, though some, such as BH3 and many of Al's, dimerise. Formulas show which atoms are joined, and no multiple bonds.", "method": {"program": "PySCF 2.15.1, in Gaussian basis sets with density fitting. Elements beyond Kr have scalar-relativistic core potentials, and lighter ones no relativity.", "search": "The learned potential OrbMol-v2 searched each molecule's shapes, conformers and spins. It sought the path from random guesses with the bonds half made, and by drawing the free molecules together, and followed each saddle down on both sides. Isomers of one complex are taken to interconvert freely.", "structures": "The lowest few forms of each molecule and the lowest path's saddles were relaxed in ωB97X-D3(BJ), in def2-TZVP with def2-SVP on C and H. So were that path's intermediates, and the reactants' complex and the deepest one where the potential binds them by over 34 kJ/mol, in one whole spin. That functional also gave the harmonic vibrations (by finite differences), the dipoles, the Mayer bond orders and the Hirshfeld charges, whose free atoms are spherical, spin-restricted Hartree–Fock ones.", "energies": "Single points on those structures in def2-TZVPD, with no counterpoise correction. ωB97M-V is the main method, and each molecule has the spin that is lowest in it. Open shells are unrestricted, and so is a singlet saddle, pair's complex or molecule with a partly filled d shell, where ωB97X-D3(BJ) finds that lower. Those states were tested for stability only in that functional, from which the others start. The d⁰ molecules of Cr, Ru and Os were tested too, unless a doubt says otherwise, but are taken as open shells only where all four functionals prefer that by 8 kJ/mol or more, since exact exchange favours it. Other singlet molecules are restricted and untested. r²SCAN has no exact exchange, and usually puts barriers too low. Spin–orbit coupling is left out, but for the levels of free O, OH and halogen atoms, which are from separate first-order PBE0 runs in our DFT code.", "thermal_terms": "Ideal gases at 1 bar, of rigid rotors with unscaled harmonic vibrations, each in one conformer. The entropy of modes under about 100 cm⁻¹ is damped by Grimme's formula. All the methods share these terms.", "rates": "Transition-state theory from the free reactants over each saddle, with Eckart's tunnelling. That is in series with their meeting, as hard spheres 5 Å across, and with the products' parting, by detailed balance with such a meeting (or for a single product, with its falling apart at kT/h). They're forward rates, in the limit of high pressure, with any complex in a steady state. An error of 10 kJ/mol changes one eightfold at 300 °C. The shared entropies' error can be tenfold too, and isn't in the spread."}, "known_errors": ["Against measurements on small molecules, ωB97M-V missed three of our five marks. Its reaction enthalpies are off by 7 kJ/mol on average (8%) in 27 cases with no transition metal, which passed, and by 20 (24%) in 14 with one, which missed. Its 16 rates of abstraction are off threefold on average, which passed. Its 12 other rates are off twentyfold, and their changes between like cases by 106%, which missed. The worst are its only two of transition metals: Ti(NMe2)4 with NH3 is ten million times too slow, for no known reason, and Fe(CO)4 with H2, which changes spin, 20,000 times too fast. Its 20 activation energies are off by 7 kJ/mol (42%), which missed. In that order CCSD(T), which lacks that Ti case, is off by 6%, 16%, elevenfold, eightfold and 21%. Four more cases have no calculated rate. Nearly all the rates are of silanes and germanes, and none is of Mo, W, Ru, Rh or Ir, nor of an exchange between centres, a silylation, an addition to an oxo or a transfer of O.", "In 47 random cases with a rate, most of them small, a separate search from other random starts gave one over ten times higher in 1 (2%), by 300,000 times, and over ten times lower in 2.", "DFT refines only the potential's lowest saddle for a stage, unless that fails. "], "molecules": {"Mo(CH2CHCH2)Cp(CO)2": {"spin": "singlet", "reacting_bonds": ["Mo–C 2.20 Å, order 0.59; summed over that group's 3 donor atoms, 1.98"], "charges_e": ["Mo +0.38"], "dipole_D": 3.95, "symmetry_number": 1}, "AlCl3": {"spin": "singlet", "reacting_bonds": ["Al–Cl 2.07 Å, order 1.27"], "charges_e": ["Al +0.54"], "dipole_D": 0.0, "symmetry_number": 6}, "MoCpCl(CO)2": {"spin": "singlet", "other_spins_over_it_kJ_mol": {"triplet": {"ωB97M-V": 5.5, "PW6B95-D3(BJ)": 12.5, "PBE0-D3(BJ)": 7.4, "r²SCAN-D4": 6.7}}, "reacting_bonds": ["Mo–Cl 2.31 Å, order 0.99"], "charges_e": ["Mo +0.41"], "dipole_D": 5.04, "symmetry_number": 1}, "Al(CH2CHCH2)Cl2": {"spin": "singlet", "reacting_bonds": ["Al–C 1.94 Å, order 1.01; summed over that group's 3 donor atoms, 1.52"], "charges_e": ["Al +0.48"], "dipole_D": 2.8, "symmetry_number": 1}}, "reaction_enthalpy_at_298_K_kJ_mol": {"ωB97M-V": 148.9, "PW6B95-D3(BJ)": 152.1, "PBE0-D3(BJ)": 156.6, "r²SCAN-D4": 152.3, "range": "7.7 kJ/mol, 5% of their mean size", "signs": "agree"}, "of_which_zero_point_kJ_mol": -7.0, "reaction_entropy_at_298_K_J_mol_K": 47.7, "ωB97M-V_reaction_free_energy_at_1_bar_kJ_mol": {"100 °C": 131.5, "200 °C": 127.3, "300 °C": 123.1, "400 °C": 119.0}, "paths": [{"whole_spin": "singlet", "tries": 80, "path": "The lowest found. A lower one may exist.", "stages": [{"saddle_between": "the reactants' complex and an intermediate with both the old and the new bonds, by descents in DFT", "imaginary_mode_cm-1": "142i", "enthalpy_over_the_free_reactants_at_298_K_kJ_mol": {"ωB97M-V": 22.5, "PW6B95-D3(BJ)": 25.3, "PBE0-D3(BJ)": 26.0, "r²SCAN-D4": 30.3, "range": "7.8 kJ/mol, 30% of their mean size", "signs": "agree"}, "of_which_zero_point_kJ_mol": 1.9, "entropy_at_298_K_J_mol_K": -186.0, "parting": ["Mo–C 2.21 Å, order 0.69; summed over that group's 3 donor atoms, 1.49", "Al–Cl 2.18 Å, order 0.86"], "forming": ["Mo–Cl 3.22 Å, order 0.23", "Al–C 2.00 Å, order 0.86"], "charge_on_the_first_reactants_atoms_e": 0.43, "structure_Å": "Mo 0.00 0.00 0.00; C -0.87 1.92 -0.97; H -0.41 2.03 -1.96; H -1.96 2.03 -0.96; C -0.14 2.20 0.19; H -0.70 2.46 1.09; C 1.31 2.57 0.09; H 1.81 2.54 1.07; H 1.36 3.63 -0.24; C 0.46 0.09 2.30; H 0.51 1.01 2.88; C 1.56 -0.57 1.69; H 2.58 -0.20 1.65; C 1.10 -1.75 1.04; H 1.71 -2.45 0.49; C -0.31 -1.83 1.26; H -0.96 -2.65 0.95; C -0.70 -0.69 2.04; H -1.70 -0.48 2.42; C -1.92 -0.25 -0.33; O -3.04 -0.43 -0.50; C 0.12 -0.91 -1.81; O 0.15 -1.50 -2.78; Al 2.61 1.99 -1.32; Cl 3.00 -0.15 -1.17; Cl 1.80 2.32 -3.28; Cl 4.40 3.06 -0.93"}, {"no_barrier": "On the potential the free products can fall together into an intermediate with both the old and the new bonds with no barrier. ωB97X-D3(BJ) single points at 23 places on that approach, from +13 to -191 kJ/mol over those molecules in their lowest spins, show none over 4 kJ/mol, though one between two of them wouldn't show, and that functional and basis tend to bind more than ωB97M-V does."}], "lowest_complexes_found": [{"what": "the reactants' complex", "enthalpy_over_the_free_reactants_at_298_K_kJ_mol": {"ωB97M-V": -99.2, "PW6B95-D3(BJ)": -100.3, "PBE0-D3(BJ)": -103.4, "r²SCAN-D4": -106.3, "range": "7.1 kJ/mol, 7% of their mean size", "signs": "agree"}, "entropy_at_298_K_J_mol_K": -171.6, "parting": ["Mo–C 2.20 Å, order 0.60; summed over that group's 3 donor atoms, 1.97", "Al–Cl 2.13 Å, order 1.07"], "forming": ["Mo–Cl 4.36 Å, order 0.00", "Al–C 3.82 Å, order 0.00"], "other_bonds_between_the_two": ["O–Al 1.90 Å, order 0.58"], "charge_on_the_first_reactants_atoms_e": 0.32}, {"what": "an intermediate with both the old and the new bonds", "enthalpy_over_the_free_reactants_at_298_K_kJ_mol": {"ωB97M-V": -45.5, "PW6B95-D3(BJ)": -41.2, "PBE0-D3(BJ)": -38.6, "r²SCAN-D4": -29.5, "range": "16.0 kJ/mol, 41% of their mean size", "signs": "agree"}, "entropy_at_298_K_J_mol_K": -183.2, "parting": ["Mo–C 2.33 Å, order 0.62; summed over that group's 3 donor atoms, 1.29", "Al–Cl 2.26 Å, order 0.65"], "forming": ["Mo–Cl 2.54 Å, order 0.64", "Al–C 1.96 Å, order 0.99; summed over that group's 3 donor atoms, 1.01"], "charge_on_the_first_reactants_atoms_e": 0.28}]}], "rates": {"°C": [100, 200, 300, 400], "log10_rate_constant_cm3_per_molecule_and_s": {"ωB97M-V": [-28.0, -23.6, -20.8, -18.8], "PW6B95-D3(BJ)": [-28.5, -24.0, -21.1, -19.0], "PBE0-D3(BJ)": [-29.1, -24.5, -21.5, -19.3], "r²SCAN-D4": [-28.5, -24.0, -21.1, -19.1], "range": [1.1, 0.9, 0.7, 0.5]}, "ωB97M-V_log10_chance_per_collision": [-18.4, -14.1, -11.2, -9.3], "ωB97M-V_limited_at_300_°C_by": "the products' parting, so this is only a ceiling, and the need to line up can make the real rate far lower", "ωB97M-V_tunnelling_factor_at_the_highest_saddle": [1.0, 1.0, 1.0, 1.0]}, "run_times": ["search over shapes, conformers and spins, with the learned potential OrbMol-v2, 4 runs (4 to 23 atoms): 13 to 249 s each on 4 vCPUs (AMD EPYC, Intel Xeon).", "ωB97X-D3(BJ) relaxations and vibrations, and single points in four functionals, in PySCF, 3 runs (11 to 23 atoms): 300 to 6,426 s each on 8 vCPUs (AMD EPYC, Intel Xeon).", "ωB97X-D3(BJ) relaxations and vibrations, and single points in four functionals, in PySCF (4 atoms): 68 s on 4 vCPUs (AMD EPYC).", "search for a reaction's path, with the learned potential OrbMol-v2 (27 atoms): 1,272 s on 16 vCPUs (AMD EPYC).", "ωB97X-D3(BJ) saddle search and vibrations, and single points in four functionals, in PySCF (27 atoms): 13,808 s on 32 vCPUs (AMD EPYC).", "ωB97X-D3(BJ) single points along a path, in PySCF (27 atoms): 3,308 s on 32 vCPUs (Intel Xeon).", "ωB97X-D3(BJ) relaxation of a complex, its vibrations, and single points in four functionals, in PySCF, 2 runs (27 atoms): 4,137 to 4,938 s each on 32 vCPUs (AMD EPYC)."]}